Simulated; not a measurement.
{"film": "amorphous Ga–Zn oxide (Ga:Zn = 1:1)", "defect": "two H in an oxygen vacancy", "series": "Pairs of H in oxygen vacancies in amorphous Ga–Zn oxide (Ga:Zn = 1:1), from site to site", "method": "Plane-wave PAW DFT in our DFT code, at the one k-point (¼, ¼, ¼) and at the film's own fixed lattice. r²SCAN found the structures, with the middle of a smooth cutoff at 330 eV in the searches and then at 540 eV. HSE06, DD-PBE0 and HISS are single points at those structures, at 510 eV. DD-PBE0 has 1/ε∞ = 0.306 of exact exchange, by the film's calculated ε∞, and HISS is a double range-separated hybrid. An even number of electrons was relaxed without spin, and then tested for a lower magnetic state in r²SCAN, but in the hybrids only at saddles with a narrow gap. \"HSE06, relaxed\" is no single point, but has each structure converged again in HSE06. At each charge DFT relaxed starting structures about the site, and for a full shell that stayed there a learned potential proposed more. The lowest form at the site was taken, which needn't be the lowest in the cell. Where hops were searched, it then settled, step by step, into any lower minimum that it reaches with its electrons kept, either over less than 0.2 eV or, if that minimum is no hop away, by a way no higher than its lowest hop. Values are for the settled form unless they say otherwise. At charge 0 only forms with both H on metals were searched, and others may lie lower. At +2, which was searched less widely, the pair is H₂, or one H on metal with a hydroxyl near it. A hop moves an O or H by over 1.5 Å to another site, or changes what an H is bonded to. It keeps any trapped electrons at every minimum and saddle on its way, and in r²SCAN has a barrier back of at least 0.15 eV. Its barrier is r²SCAN's highest saddle over the start, with no zero-point energy or correction for images. Where it has several, those within 0.1 eV of that one were tested too, and some lower ones, as where its prefactor is large. Its rate adds the waiting time over any of them that lengthens the wait by a quarter or more in some method. An untested one may still be the slowest. A rate is along that one way, and counts no time in any minimum but the start. A hop's end may fall further. A single hop may be undone, so these aren't the activation energies of diffusion. Climbing-image nudged elastic bands (NEBs) ran towards the likeliest neighbouring minima. A saddle was sought at each hump, and any that converged was relaxed down both sides, until saddles, or NEBs with no hump, joined the two ends, or a few rounds had run. The lowest hops found are given, with each sort of end in turn. Rates are from harmonic transition-state theory with quantum modes and no thermal expansion, times Skodje and Truhlar's tunnelling factor for a parabolic barrier. A prefactor is one saddle's rate divided by exp(−barrier/kT), so it includes the zero-point energy, which the barrier leaves out. Every method's rate has r²SCAN's prefactor, in which any other mode within 15 cm⁻¹ of zero counts as 15. The modes are the whole cell's, at the lower cutoff. Structures and charges are r²SCAN's. In, Ga and Zn count as bonded to O within 2.65, 2.35 and 2.5 Å, and to H within 2.45, 2.2 and 2.25. A bond to O is broken or made if it passes that by 0.15 Å on both sides. Coordinates are in Å from the O, the vacant site, the H or the middle of two H.", "film's_making": "The film is modelled by 8 cubic, periodic and stoichiometric cells of 162 atoms, with no surface and no hydrogen of their own. A learned potential cooled each from a melt, at 10 K/ps from 1,900 to 700 K, at no pressure. r²SCAN relaxed the cells to zero pressure, though a cube keeps a shear stress of about 1 GPa, and aged them: it put a vacancy (neutral, and +2) or a proton at each O, or a hydride beside each metal atom, relaxed, undid that and relaxed again, and kept any form that was over 0.04 eV lower with no O–O or metal–metal bond. A wider search can still find lower ones. A sputtered or ALD film isn't made so, and its structure may differ.", "known_errors": "At 34 sites r²SCAN's search was repeated with twice the effort and another seed. Of their 50 lowest barriers, 37 stayed within 0.05 eV. The rest moved by a median of 24%, and three several-fold, mostly as the defect began in another form. At the full cutoff and with opposite finite differences, 12 hops' r²SCAN prefactors moved by 0.08 of a decade (root mean square; 20%), but the harmonic approximation itself wasn't tested. Converged again in cells eight times as large, in r²SCAN at the lower cutoff, 61 barriers moved by 0.10 eV (root mean square; 12% of their mean), and most where the defect rearranges the film widely. Nine more had saddles whose filled level lay over r²SCAN's conduction edge or within 0.3 eV of it, and at least four of those ionised. Even with their electrons kept at the defect, the nine fell by 25% on average (17% in HSE06 at those structures), and two by over 75%. At the same structures, 31 r²SCAN barriers differed in VASP by 0.05 eV (root mean square; 6%). Against the RPA at the same structures, 36 barriers of defects with H were on average 12% lower in r²SCAN, and 7 to 8% in HSE06 and DD-PBE0, while HISS's scattered by 12%. For 24 of bare vacancies, the root mean square difference was 5% in HSE06 and DD-PBE0, 10% in r²SCAN and 14% in HISS.", "lab_check": "We found no measured barrier or rate that is known to be this defect's, so these values are unchecked. Models of films' anneals and transistors' drift that were built on like calculations have missed their tests against measurements.", "cell": {"atoms": "Ga36 Zn36 O90", "side_Å": 12.64, "film's_density_g/cm³": 5.17}, "site": "cell 4, site 72 (Ga2Zn), an O that was chosen at random, apart from its cell's others", "charges": [{"charge": "0", "start": {"vacant_O_site_in_the_perfect_film": {"its_metals_(and_how_many_O_each_has)": "Ga at 1.85 Å (4 O), Ga at 1.89 Å (4 O), Zn at 1.97 Å (4 O)", "Bader_charge_e": -1.34, "electron's_potential_energy_over_the_mean_at_O_eV": -0.13}, "hydrogen_is": "two H on metals", "hydrogen": [{"nearest_O_Å": 2.47, "its_metals": "Ga at 1.61 Å (4 O), Ga at 2.03 Å (3 O)", "other_H_Å": 2.194, "Bader_charge_e": -0.47}, {"nearest_O_Å": 2.402, "its_metals": "Zn at 1.59 Å (3 O), Ga at 1.87 Å (3 O)", "other_H_Å": 2.194, "Bader_charge_e": -0.45}]}, "search": "31 relaxations at neighbouring places, 21 NEBs and 30 saddles", "hops": [{"hop": "H moves among the metals", "saddles_on_the_way": 2, "H_moves_Å": [0.53, 2.73], "film's_change": {"furthest_move": "O by 1.70 Å", "move_over_0.5_Å": "1 O and 1 Zn", "bonds_broken": "1 Ga–O and 1 Zn–O", "bonds_made": "3 Zn–O"}, "saddle": {"its_unstable_mode_moves_most": "O", "hydrogen": [{"nearest_O_Å": 2.499, "its_metals": "Ga at 1.72 Å (3 O), Ga at 1.74 Å (4 O)", "other_H_Å": 2.65, "Bader_charge_e": -0.49}, {"nearest_O_Å": 2.345, "its_metals": "Zn at 1.73 Å (4 O), Ga at 1.83 Å (4 O)", "other_H_Å": 2.65, "Bader_charge_e": -0.46}], "moving_O's_metals": "Ga at 1.81 Å (3 O), Zn at 1.95 Å (4 O), Zn at 1.99 Å (5 O), Zn at 2.42 Å (4 O)", "atoms_within_3.5_Å_of_the_moving_O_xyz": "O 0.00 0.00 0.00; Ga -0.44 1.22 1.26; Zn -1.17 -1.55 -0.20; Zn 1.72 -0.83 -0.55; Zn -0.24 1.69 -1.71; H -1.60 0.62 -1.79; H -1.71 2.03 0.45; O 2.73 0.83 -0.33; O 0.63 -2.77 -0.55; O 0.88 2.42 1.53; O -2.43 -1.28 1.38; O 0.98 -1.21 -2.68; Ga 2.10 2.44 0.15; O -1.27 0.86 2.84; O -2.02 -2.00 -1.84", "imaginary_wavenumber_cm⁻¹": 77}, "end": {"hydrogen_is": "two H on metals", "hydrogen": [{"nearest_O_Å": 2.47, "its_metals": "Ga at 1.68 Å (3 O), Ga at 1.74 Å (4 O)", "other_H_Å": 3.132, "Bader_charge_e": -0.47}, {"nearest_O_Å": 2.418, "its_metals": "Ga at 1.60 Å (4 O)", "other_H_Å": 3.132, "Bader_charge_e": -0.45}]}, "end_over_the_start_eV": {"r²SCAN": 0.39, "HSE06": 0.48, "DD-PBE0": 0.55, "HISS": 0.69, "HSE06, relaxed": 0.48}, "barrier_eV": {"r²SCAN": 0.69, "HSE06": 0.75, "DD-PBE0": 0.81, "HISS": 0.96, "HSE06, relaxed": 0.76}, "barrier's_range_across_methods": {"eV": 0.28, "percent_of_their_mean": 35}, "zero-point_change_eV": -0.07, "rates": {"100 °C": {"prefactor_THz": 11.0, "log10_of_the_rate_per_second": {"r²SCAN": 3.8, "HSE06": 2.8, "DD-PBE0": 2.1, "HISS": 0.0, "HSE06, relaxed": 2.7}, "range_in_decades": 3.7, "H's_rate_over_D's": 1.1}, "250 °C": {"prefactor_THz": 7.5, "log10_of_the_rate_per_second": {"r²SCAN": 6.3, "HSE06": 5.6, "DD-PBE0": 5.1, "HISS": 3.6, "HSE06, relaxed": 5.5}, "range_in_decades": 2.7, "H's_rate_over_D's": 1.1}, "400 °C": {"prefactor_THz": 6.3, "log10_of_the_rate_per_second": {"r²SCAN": 7.7, "HSE06": 7.1, "DD-PBE0": 6.7, "HISS": 5.6, "HSE06, relaxed": 7.1}, "range_in_decades": 2.1, "H's_rate_over_D's": 1.1}}}, {"hop": "from two H on metals to H₂", "saddles_on_the_way": 2, "H_moves_Å": [2.54, 1.28], "film's_change": {"furthest_move": "Zn by 2.11 Å", "move_over_0.5_Å": "2 Zn, 2 O and 1 Ga", "bonds_broken": "3 Zn–O", "bonds_made": "5 Zn–O"}, "saddle": {"its_unstable_mode_moves_most": "H", "hydrogen": [{"nearest_O_Å": 2.382, "its_metals": "Ga at 1.90 Å (3 O), Zn at 2.08 Å (3 O), Ga at 2.11 Å (4 O)", "other_H_Å": 1.022, "Bader_charge_e": -0.12}, {"nearest_O_Å": 2.489, "its_metals": "Zn at 1.65 Å (3 O)", "other_H_Å": 1.022, "Bader_charge_e": -0.28}], "atoms_within_3.5_Å_of_the_moving_H_xyz": "H 0.00 0.00 0.00; H 0.64 -0.42 -0.67; Ga 0.66 -0.11 1.78; Zn 1.20 0.93 -1.42; Ga -1.74 1.14 0.33; O -0.54 1.72 -1.56; O 1.36 -1.73 1.32; Zn 0.09 -2.87 0.52; O 1.93 1.20 1.87; Ga -1.56 0.49 -2.50; O -2.81 0.37 -1.12; O -0.75 -2.98 -1.17; Zn -1.90 -0.71 2.60; O -0.40 -0.70 -3.34; O -0.13 -0.28 3.43; O -2.93 0.66 1.71; O -1.32 -2.50 1.99; O 2.55 2.21 -0.78", "imaginary_wavenumber_cm⁻¹": 779}, "end": {"hydrogen_is": "H₂", "hydrogen": [{"nearest_O_Å": 2.3, "other_H_Å": 0.743, "Bader_charge_e": -0.06}, {"nearest_O_Å": 2.06, "other_H_Å": 0.743, "Bader_charge_e": 0.03}], "trapped_electrons": {"of_the_highest_filled_level": "Ga with 4 O has 20% (and gains 0.62 e), Ga with 3 O has 16% (and gains 0.58 e)", "closest_of_those_metals": "Ga–Ga at 2.60 Å, against 3.65 in the perfect film"}}, "end_over_the_start_eV": {"r²SCAN": 0.11, "HSE06": 0.11, "DD-PBE0": 0.09, "HISS": 0.08, "HSE06, relaxed": 0.12}, "barrier_eV": {"r²SCAN": 1.54, "HSE06": 1.66, "DD-PBE0": 1.75, "HISS": 1.87, "HSE06, relaxed": 1.67}, "barrier's_range_across_methods": {"eV": 0.33, "percent_of_their_mean": 19}, "zero-point_change_eV": -0.08, "rates": {"100 °C": {"prefactor_THz": 830.0, "log10_of_the_rate_per_second": {"r²SCAN": -5.9, "HSE06": -7.5, "DD-PBE0": -8.7, "HISS": -10.4, "HSE06, relaxed": -7.6}, "range_in_decades": 4.5, "H's_rate_over_D's": 2.1}, "250 °C": {"prefactor_THz": 460.0, "log10_of_the_rate_per_second": {"r²SCAN": -0.2, "HSE06": -1.4, "DD-PBE0": -2.2, "HISS": -3.4, "HSE06, relaxed": -1.4}, "range_in_decades": 3.2, "H's_rate_over_D's": 1.7}, "400 °C": {"prefactor_THz": 350.0, "log10_of_the_rate_per_second": {"r²SCAN": 3.0, "HSE06": 2.1, "DD-PBE0": 1.4, "HISS": 0.5, "HSE06, relaxed": 2.1}, "range_in_decades": 2.5, "H's_rate_over_D's": 1.6}}}, {"hop": "from two H on metals to one H on metal and a hydroxyl", "saddles_on_the_way": 1, "H_moves_Å": [0.78, 1.48], "film's_change": {"furthest_move": "Zn by 0.78 Å", "move_over_0.5_Å": "1 Zn and 1 O", "bonds_made": "1 Zn–O"}, "saddle": {"its_unstable_mode_moves_most": "H", "hydrogen": [{"nearest_O_Å": 2.444, "its_metals": "Ga at 1.63 Å (4 O), Ga at 1.77 Å (3 O)", "other_H_Å": 2.711, "Bader_charge_e": -0.47}, {"nearest_O_Å": 1.201, "next_O_Å": 2.8, "between_those_O_Å": 3.23, "nearest_O's_metals": "Ga at 1.90 Å (3 O), Zn at 1.95 Å (4 O), Zn at 2.01 Å (5 O)", "other_H_Å": 2.711, "Bader_charge_e": 0.2}], "atoms_within_3.5_Å_of_the_moving_H_xyz": "H 0.00 0.00 0.00; O 0.16 -0.75 0.92; Zn 0.00 1.61 -1.00; Ga -0.30 0.95 1.66; Zn 1.88 -1.19 -0.01; Zn -1.05 -2.23 0.54; H -1.78 1.74 1.08; O 1.18 -1.52 -2.04; O 2.80 0.52 0.24; O -1.90 -2.17 -1.17; O 1.00 2.14 2.10; Ga 2.21 2.16 0.69; Zn -0.80 -1.65 -2.69; O 0.78 -3.21 -0.05; O 1.22 1.33 -2.77; O -1.73 2.58 -1.37", "imaginary_wavenumber_cm⁻¹": 1117}, "end": {"hydrogen_is": "one H on metal and a hydroxyl", "hydrogen": [{"nearest_O_Å": 2.513, "its_metals": "Ga at 1.56 Å (4 O), Ga at 2.04 Å (3 O)", "other_H_Å": 3.519, "Bader_charge_e": -0.44}, {"nearest_O_Å": 0.976, "next_O_Å": 2.31, "between_those_O_Å": 2.96, "nearest_O's_metals": "Zn at 2.04 Å (5 O), Ga at 2.06 Å (3 O), Zn at 2.09 Å (5 O)", "other_H_Å": 3.519, "Bader_charge_e": 0.55}], "trapped_electrons": {"of_the_highest_filled_level": "Zn with 3 O has 22% (and gains 0.55 e), Ga with 3 O has 17% (and gains 0.67 e)", "closest_of_those_metals": "Zn–Ga at 2.46 Å, against 2.95 in the perfect film"}}, "end_over_the_start_eV": {"r²SCAN": 1.14, "HSE06": 1.1, "DD-PBE0": 1.15, "HISS": 1.29, "HSE06, relaxed": 1.1}, "barrier_eV": {"r²SCAN": 1.55, "HSE06": 1.61, "DD-PBE0": 1.69, "HISS": 1.86, "HSE06, relaxed": 1.6}, "barrier's_range_across_methods": {"eV": 0.31, "percent_of_their_mean": 19}, "zero-point_change_eV": -0.09, "rates": {"100 °C": {"prefactor_THz": 280.0, "log10_of_the_rate_per_second": {"r²SCAN": -6.5, "HSE06": -7.2, "DD-PBE0": -8.3, "HISS": -10.7, "HSE06, relaxed": -7.2}, "range_in_decades": 4.2, "H's_rate_over_D's": 3.0}, "250 °C": {"prefactor_THz": 110.0, "log10_of_the_rate_per_second": {"r²SCAN": -0.9, "HSE06": -1.4, "DD-PBE0": -2.2, "HISS": -3.9, "HSE06, relaxed": -1.4}, "range_in_decades": 3.0, "H's_rate_over_D's": 2.0}, "400 °C": {"prefactor_THz": 76.0, "log10_of_the_rate_per_second": {"r²SCAN": 2.3, "HSE06": 1.9, "DD-PBE0": 1.3, "HISS": 0.0, "HSE06, relaxed": 1.9}, "range_in_decades": 2.3, "H's_rate_over_D's": 1.7}}}]}], "note_on_the_runs": "A run of rough relaxations has up to four, with the time of all and the steps of the longest.", "run_times": ["rough r²SCAN relaxations of a search, in our DFT code, 8 runs (163 atoms): 502 to 1,576 s each on 4 vCPUs (AMD EPYC, Intel Xeon).", "rough r²SCAN bands, with their saddles and descents, in our DFT code, 21 runs (163 atoms): 444 to 6,866 s each on 4 vCPUs (AMD EPYC, Intel Xeon).", "r²SCAN saddle search and single point, in our DFT code, 3 runs (163 atoms): 381 to 564 s each on 8 vCPUs (Intel Xeon).", "single points in HSE06, DD-PBE0, HISS, with the search for lower states, in our DFT code, 6 runs (163 atoms): 40 to 111 s each on one H100.", "HSE06 saddle search and single point, in our DFT code, 3 runs (163 atoms): 28 to 39 s each on one H100.", "r²SCAN relaxation and single point, in our DFT code, 3 runs (163 atoms): 157 to 375 s each on 8 vCPUs (AMD EPYC, Intel Xeon).", "HSE06 relaxation and single point, in our DFT code, 3 runs (163 atoms): 24 to 38 s each on one H100.", "the whole cell's rough r²SCAN force constants, by finite differences, in our DFT code, 3 runs (163 atoms): 173 to 200 s each on one H100.", "the whole cell's rough r²SCAN force constants, by finite differences, in our DFT code (163 atoms): 11,753 s on 4 vCPUs (AMD EPYC)."]}